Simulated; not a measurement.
{"series": "The cleavage of bcc crystals on (1 0 0), with Sb on their sites, 1 in 4 cells", "what_changes": "the crystal", "about": "These values are gathered from the members' own records, and the series may have further members that aren't given here. A pair of members is compared in the methods that have both. The methods disagree on it if two put it in opposite orders, each by more than any stated margin, and it's otherwise too close to tell if one is within that margin. Signs are counted likewise. A percentage is null where the mean size is within the margin. Agreement between methods doesn't show that they're right.", "quantities": [{"quantity": "the change in the relaxed work of separation, in eV for each guest", "methods_and_checks": [{"for": ["Fe"], "about": "The work of separation is the energy to part the crystal at a cut, per unit area, and so is the sum of the two new faces' energies. The rigid one moves the two sides apart with no atom relaxed, and the traction is its slope with the opening. The relaxed work's change for each guest is the guest's energy on the new face less that in the crystal, which is the segregation energy in Rice and Wang's theory of embrittlement. A negative one weakens the crystal. The number of guests is fixed, as in a fast fracture, and every cell is neutral. PBEsol relaxed a member in VASP 6.6.1 (a patched build), and any other functional is a single point on its structures, strained to its own lattice but for HSE06 and r²SCAN+rVV10. On the cases calculated so far, the main method missed its check against published measurements, most of them taken from abstracts or at second hand: against solutes' measured enthalpies of segregation to elements' surfaces, the sign was right in 63 of 69. The size was off by 85% (0.33 eV) at the median of 30, and typically 1.7 times the measured one, and the order was right in 87% of the pairs whose measurements differ by over 30%."}, {"for": ["Mo"], "about": "The work of separation is the energy to part the crystal at a cut, per unit area, and so is the sum of the two new faces' energies. The rigid one moves the two sides apart with no atom relaxed, and the traction is its slope with the opening. The relaxed work's change for each guest is the guest's energy on the new face less that in the crystal, which is the segregation energy in Rice and Wang's theory of embrittlement. A negative one weakens the crystal. The number of guests is fixed, as in a fast fracture, and every cell is neutral. r²SCAN relaxed a member in VASP 6.6.1 (a patched build), and any other functional is a single point on its structures, strained to its own lattice but for HSE06 and r²SCAN+rVV10. On the cases calculated so far, the main method missed its check against published measurements, most of them taken from abstracts or at second hand: against solutes' measured enthalpies of segregation to elements' surfaces, the sign was right in 63 of 69. The size was off by 85% (0.33 eV) at the median of 30, and typically 1.7 times the measured one, and the order was right in 87% of the pairs whose measurements differ by over 30%."}], "members": [{"member": "Fe", "note": "r²SCAN+rVV10 gave no result for the clean crystal. Its run crashed, or ran out of time or memory.", "PBEsol": -2.8, "r2SCAN": -2.17, "RPBE": -2.35}, {"member": "Mo", "note": "From either of two starts, a single point for PBEsol's value kept under half the moments of the state that it repeats, so it may be another magnetic state's. From either of two starts, a single point for RPBE's value kept under half the moments of the state that it repeats, so it may be another magnetic state's. A trial of moments didn't converge, so a lower magnetic state may have been missed. r²SCAN gave the host's atoms at the faces moments of up to 0.74 μB, though the crystal isn't a magnet. It tends to overstate metals' magnetism.", "r2SCAN": -3.12, "PBEsol": -3.06, "RPBE": -3.0, "r2SCAN+rVV10": -3.14}], "agreement": {"margin": 0.03, "all methods": {"on_each_member's_sign": {"agree": 2, "disagree": 0}, "on_each_pair's_order": {"agree": 1, "disagree": 0}}, "r2SCAN against PBEsol": {"on_each_member's_sign": {"agree": 2, "disagree": 0}, "on_each_pair's_order": {"agree": 1, "disagree": 0}, "mean_difference": 0.285, "mean_absolute_difference_as_percent_of_the_mean_size": 11.8, "mean_absolute_difference_in_changes_between_members_as_percent_of_their_mean_size": 265.4}, "RPBE against PBEsol": {"on_each_member's_sign": {"agree": 2, "disagree": 0}, "on_each_pair's_order": {"agree": 1, "disagree": 0}, "mean_difference": 0.255, "mean_absolute_difference_as_percent_of_the_mean_size": 8.7, "mean_absolute_difference_in_changes_between_members_as_percent_of_their_mean_size": 150.0}}}, {"quantity": "the change in the peak of the rigid traction, in per cent", "methods_and_checks": [{"for": ["Fe"], "about": "The work of separation is the energy to part the crystal at a cut, per unit area, and so is the sum of the two new faces' energies. The rigid one moves the two sides apart with no atom relaxed, and the traction is its slope with the opening. The relaxed work's change for each guest is the guest's energy on the new face less that in the crystal, which is the segregation energy in Rice and Wang's theory of embrittlement. A negative one weakens the crystal. The number of guests is fixed, as in a fast fracture, and every cell is neutral. PBEsol relaxed a member in VASP 6.6.1 (a patched build), and any other functional is a single point on its structures, strained to its own lattice but for HSE06 and r²SCAN+rVV10. On the cases calculated so far, the main method missed its check against published measurements, most of them taken from abstracts or at second hand: against solutes' measured enthalpies of segregation to elements' surfaces, the sign was right in 63 of 69. The size was off by 85% (0.33 eV) at the median of 30, and typically 1.7 times the measured one, and the order was right in 87% of the pairs whose measurements differ by over 30%."}, {"for": ["Mo"], "about": "The work of separation is the energy to part the crystal at a cut, per unit area, and so is the sum of the two new faces' energies. The rigid one moves the two sides apart with no atom relaxed, and the traction is its slope with the opening. The relaxed work's change for each guest is the guest's energy on the new face less that in the crystal, which is the segregation energy in Rice and Wang's theory of embrittlement. A negative one weakens the crystal. The number of guests is fixed, as in a fast fracture, and every cell is neutral. r²SCAN relaxed a member in VASP 6.6.1 (a patched build), and any other functional is a single point on its structures, strained to its own lattice but for HSE06 and r²SCAN+rVV10. On the cases calculated so far, the main method missed its check against published measurements, most of them taken from abstracts or at second hand: against solutes' measured enthalpies of segregation to elements' surfaces, the sign was right in 63 of 69. The size was off by 85% (0.33 eV) at the median of 30, and typically 1.7 times the measured one, and the order was right in 87% of the pairs whose measurements differ by over 30%."}], "members": [{"member": "Fe", "note": "r²SCAN+rVV10 gave no result for the clean crystal. Its run crashed, or ran out of time or memory.", "PBEsol": -19.1, "r2SCAN": -17.5, "RPBE": -17.9}, {"member": "Mo", "note": "From either of two starts, a single point for PBEsol's value kept under half the moments of the state that it repeats, so it may be another magnetic state's. From either of two starts, a single point for RPBE's value kept under half the moments of the state that it repeats, so it may be another magnetic state's. A trial of moments didn't converge, so a lower magnetic state may have been missed. r²SCAN gave the host's atoms at the faces moments of up to 0.74 μB, though the crystal isn't a magnet. It tends to overstate metals' magnetism.", "r2SCAN": -15.0, "PBEsol": -13.8, "RPBE": -15.3, "r2SCAN+rVV10": -14.5}], "agreement": {"margin": 1.0, "all methods": {"on_each_member's_sign": {"agree": 2, "disagree": 0}, "on_each_pair's_order": {"agree": 1, "disagree": 0}}, "r2SCAN against PBEsol": {"on_each_member's_sign": {"agree": 2, "disagree": 0}, "on_each_pair's_order": {"agree": 1, "disagree": 0}, "mean_difference": 0.2, "mean_absolute_difference_as_percent_of_the_mean_size": 8.5, "mean_absolute_difference_in_changes_between_members_as_percent_of_their_mean_size": 52.8}, "RPBE against PBEsol": {"on_each_member's_sign": {"agree": 2, "disagree": 0}, "on_each_pair's_order": {"agree": 1, "disagree": 0}, "mean_difference": -0.15, "mean_absolute_difference_as_percent_of_the_mean_size": 8.2, "mean_absolute_difference_in_changes_between_members_as_percent_of_their_mean_size": 50.9}}}]}